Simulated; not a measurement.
{"property": "nucleation of a metal on a surface: a small cluster, flat against heaped", "metal": "Rh", "atoms": 6, "substrate": "monolayer 1T-SnS₂", "series": ["Rh clusters on monolayer 1T-SnS₂, by the number of atoms", "Clusters of 6 atoms on monolayer 1T-SnS₂, by the metal", "Clusters of 6 Rh atoms, by the substrate"], "slab": "It's one free-standing layer. Its cell has 48 atoms.", "method": "Plane-wave PAW DFT, with a dipole correction, a 2×2 k-mesh and 0.03 eV of Gaussian smearing, from which the energies are extrapolated to none. r²SCAN+rVV10 (cutoff 450 eV) chose the structures. PBEsol (420 eV) and rev-vdW-DF2 (420 eV) relaxed those again wherever they give a value, with no wider search. Each of these has its own lattice constant. HSE06+D3(BJ) (420 eV) gives single points on r²SCAN+rVV10's structures. In the DFT code each final energy had a search for lower electronic states with collinear spins, which doesn't try every magnetic order. There is no spin–orbit, zero-point or thermal term, and no vibrations were calculated. The free atom is in each method's lowest state, which needn't be the real atom's.", "search": "The learned potentials PET-MAD-S v1.6.0 and PET-OMat-S v1.0.0 (with D3) and a third one relaxed 530 random, grown and altered starts, and any that split or came within 4.3 Å of its periodic image was dropped. r²SCAN+rVV10 at 450 eV on a 1×1 k-mesh shifted off Γ began to relax 24 of their low structures, and went on with 4, of which 3 had the full settings. A potential also chose some of the relaxations' steps, but every structure here ends on DFT's own forces (at most 0.06 eV/Å, or 0.08 in the other relaxed methods).", "definitions": "A cluster is heaped if an atom sits on top of others, or stands over 1.2 Å above one and clearly further from the slab, so an upright one counts. Any other is called flat, and can be tilted, puckered or even three-dimensional. Either may be a saddle. One under which a bond of the slab has parted counts apart, as reacted. Reactions, alloying and defects weren't searched for. But for their difference, the energies are of the lower of flat and heaped, and a positive binding is a gain.", "known_errors": "This method missed our own marks against measurements. In r²SCAN+rVV10, dimers' binding on metals had a median error of 47% (0.09 eV; always guessing the measured median gives 34%), too strong in 6 of 14, with the right sign in 10 of 11 changes over 0.1 eV. Lone atoms' binding, nearly all on metals, had a median error of 26% (0.53 eV; always guessing the measured median gives 15%), too strong in 21 of 26, with the right sign in 48 of 62 changes over 0.1 eV. Whether the flat cluster of six is the lower gave the observed wetting in 50 of 59 pairs, and wrongly said 'wets' in 9 and 'does not wet' in 0, while guessing that metals alone are wetted gets 50. No nitride, silica or passivated face was among these. A search of twice the effort from another seed, on 25 random pairs of this sort, ended over 0.1 eV lower for 8 of 129 structures and as much higher for 1 (by at most 1.2 eV, or 11% of that one's binding against free atoms). It found 6 forms that the first hadn't, and missed 3. With a denser mesh (and a metal one layer thicker) or a wider sheet, the binding per atom of 12 clusters of four against free atoms moved by at most 0.09 eV (2%). Heaped less flat moved by at most 0.11 eV (10% of its mean size), but for one case whose new search missed the lowest heap, by 2.0 eV.", "doubts": ["Some of these results are doubtful; see the notes after them."], "note": "Its flat form's atoms differ in height by 2.1 Å, so that form isn't a level layer.", "energies_eV": {"heaped less flat, for the whole cluster (positive if flat is lower)": {"r²SCAN+rVV10": -0.77, "HSE06+D3(BJ)": -0.47}, "binding per atom, against lone adatoms": {"r²SCAN+rVV10": -0.24, "HSE06+D3(BJ)": -0.39}, "energy per atom over the bulk metal": {"r²SCAN+rVV10": 1.38}, "binding per atom, against free atoms": {"r²SCAN+rVV10": 4.4, "HSE06+D3(BJ)": 3.86}, "binding against two clusters, of 4 and 2 atoms": {"r²SCAN+rVV10": 1.55, "HSE06+D3(BJ)": 1.28}, "binding against two clusters, of 3 and 3 atoms": {"r²SCAN+rVV10": 1.6}}, "agreement_on_the_sign": {"heaped less flat, for the whole cluster (positive if flat is lower)": "all 2 methods agree", "binding per atom, against lone adatoms": "all 2 methods agree"}, "changes_of_form": ["In PBEsol the flat cluster reacted with the surface.", "In rev-vdW-DF2 the flat cluster reacted with the surface.", "In PBEsol the heaped cluster reacted with the surface.", "In rev-vdW-DF2 the heaped cluster reacted with the surface."], "reacted_over_the_lowest_intact_in_r²SCAN+rVV10_eV": -3.84, "structures_in_r²SCAN+rVV10": {"surface_cell_ang": [[14.62, 0.0], [7.31, 12.66]], "flat": {"shape": "three-dimensional", "raised_atoms": 0, "distances_between_neighbours_ang": [2.47, 2.65, 2.71, 2.73, 2.93, 2.99, 3.05, 3.17], "each_atom's_nearest_in_the_slab_ang": ["S 2.16, S 2.27", "S 2.24, S 2.25, S 2.35, Sn 2.48", "S 2.19, S 2.27, S 2.31, Sn 2.49", "S 2.21, S 2.27, S 2.48", "S 2.30, S 2.32, S 2.42", "S 2.13"], "heights_over_the_clean_slab's_highest_atom_but_H_ang": [1.51, 0.19, 0.12, 1.22, 1.22, 2.18], "largest_move_of_a_slab_atom_but_H_ang": 0.88, "bader_charge_e": 0.77, "atoms'_Hirshfeld_moments_muB": [0.4, 0.0, 0.0, 0.1, 0.5, 0.6], "moment_of_the_cell_muB": 2.0, "highest_filled_and_lowest_empty_level_on_the_mesh_from_the_vacuum_eV": [-4.79, -4.66], "binding_within_the_cluster_lifted_off_and_frozen_eV": 11.31, "binding_of_that_frozen_cluster_to_the_slab_eV": 14.35, "distance_to_its_periodic_image_ang": 9.5, "atoms_from_its_middle_ang": ["Rh 0.72 0.81 0.44", "Rh -1.93 -1.95 -0.89", "Rh 1.06 -2.02 -0.95", "Rh -1.98 0.55 0.15", "Rh -0.56 3.11 0.15", "Rh 2.70 -0.50 1.11"], "nearest_slab_atoms_ang": ["S 3.06 -0.96 -0.93", "S -0.35 -0.36 -1.03", "S -2.17 -4.19 -0.99", "S -2.12 2.27 -1.32", "S 1.24 2.37 -1.13", "S 1.37 -4.31 -0.93", "S -3.91 -0.69 -0.80", "S -0.47 5.21 -1.05", "Sn -2.20 -2.03 -3.35", "Sn 1.35 -2.01 -3.42"]}, "heaped": {"shape": "three-dimensional", "raised_atoms": 1, "distances_between_neighbours_ang": [2.42, 2.55, 2.56, 2.61, 2.62, 2.63, 2.7, 2.89, 2.97, 3.1], "each_atom's_nearest_in_the_slab_ang": ["S 2.14, S 2.34", "S 2.75", "S 2.18, S 2.34, S 2.44", "S 2.25, S 2.28, S 2.30, Sn 2.51", "S 2.24, S 2.29, S 2.31, Sn 2.51", "S 2.33, S 2.34"], "heights_over_the_clean_slab's_highest_atom_but_H_ang": [1.44, 2.63, 1.3, 0.24, 0.21, 1.55], "largest_move_of_a_slab_atom_but_H_ang": 0.83, "bader_charge_e": 0.72, "atoms'_Hirshfeld_moments_muB": [0.0, 0.1, 0.0, 0.0, 0.0, 0.0], "moment_of_the_cell_muB": 0.0, "highest_filled_and_lowest_empty_level_on_the_mesh_from_the_vacuum_eV": [-5.05, -4.69], "binding_within_the_cluster_lifted_off_and_frozen_eV": 14.46, "binding_of_that_frozen_cluster_to_the_slab_eV": 11.96, "distance_to_its_periodic_image_ang": 10.5, "atoms_from_its_middle_ang": ["Rh -2.20 0.32 0.21", "Rh 0.02 -0.09 1.40", "Rh -0.71 -2.15 0.07", "Rh -0.34 1.86 -0.99", "Rh 1.43 -1.07 -1.02", "Rh 1.81 1.13 0.33"], "nearest_slab_atoms_ang": ["S -0.77 -0.39 -1.21", "S 3.39 0.02 -1.00", "S 1.58 3.03 -1.01", "S -2.33 2.97 -1.07", "S 1.16 -3.34 -0.96", "S -2.17 -3.28 -1.36", "S -3.95 -0.10 -1.30", "Sn -0.40 2.00 -3.49", "Sn 1.49 -1.21 -3.53"]}, "reacted": {"shape": "three-dimensional", "distances_between_neighbours_ang": [2.49, 2.71, 2.71, 2.72, 2.72, 2.8, 2.8, 2.84, 2.84], "each_atom's_nearest_in_the_slab_ang": ["Sn 2.50, Sn 2.57, Sn 2.57", "S 2.25, S 2.28, S 2.28", "S 2.21, S 2.42, S 2.45", "S 2.25, S 2.28, S 2.28", "S 2.21, S 2.42, S 2.45", "S 2.30, S 2.30"], "heights_over_the_clean_slab's_highest_atom_but_H_ang": [-0.87, 0.51, 0.18, 0.51, 0.19, 1.6], "slab_bonds_parted": {"S–Sn": 9}, "largest_move_of_a_slab_atom_but_H_ang": 1.63, "bader_charge_e": 0.49, "atoms'_Hirshfeld_moments_muB": [0.1, 0.3, 0.2, 0.3, 0.2, 0.4], "moment_of_the_cell_muB": 2.0, "highest_filled_and_lowest_empty_level_on_the_mesh_from_the_vacuum_eV": [-5.42, -5.28], "distance_to_its_periodic_image_ang": 9.9, "atoms_from_its_middle_ang": ["Rh 0.05 -0.03 -1.22", "Rh 0.73 -2.36 0.16", "Rh -0.64 2.37 -0.17", "Rh 2.41 0.56 0.16", "Rh -2.38 -0.63 -0.17", "Rh -0.17 0.10 1.25"], "nearest_slab_atoms_ang": ["S -1.23 -1.94 1.20", "S 1.07 2.04 1.19", "S 2.90 -1.67 0.20", "S 4.37 1.70 -0.13", "S 0.71 -4.63 -0.14", "S -4.73 -1.14 -0.33", "S -1.38 4.67 -0.33", "S -2.98 1.72 -0.53", "Sn -1.10 0.63 -3.34", "Sn 2.18 0.58 -2.53", "Sn 0.59 -2.18 -2.53", "Sn -2.95 -2.44 -1.91", "Sn 0.64 3.77 -1.90"]}}, "states_in_HSE06+D3(BJ)": {"flat": {"moment_of_the_cell_muB": 0.0, "highest_filled_and_lowest_empty_level_on_the_mesh_from_the_vacuum_eV": [-4.75, -4.5]}, "heaped": {"moment_of_the_cell_muB": -2.0, "highest_filled_and_lowest_empty_level_on_the_mesh_from_the_vacuum_eV": [-5.06, -4.53]}, "clean slab": {"band_edges_from_the_vacuum_on_a_3x3_mesh_through_Gamma_eV": [-7.41, -4.94]}, "D3's_part_of_heaped_less_flat_which_can_jump_with_coordination_eV": 0.07}, "lone_adatom": {"binding_against_the_free_atom_eV": {"r²SCAN+rVV10": 4.64, "PBEsol": 5.71, "rev-vdW-DF2": 5.16, "HSE06+D3(BJ)": 4.25}, "in_r²SCAN+rVV10": {"each_atom's_nearest_in_the_slab_ang": ["S 2.28, S 2.28, S 2.29, Sn 2.45"], "heights_over_the_clean_slab's_highest_atom_but_H_ang": [0.17], "largest_move_of_a_slab_atom_but_H_ang": 0.81, "bader_charge_e": 0.16, "atoms'_Hirshfeld_moments_muB": [0.6], "moment_of_the_cell_muB": 1.0, "highest_filled_and_lowest_empty_level_on_the_mesh_from_the_vacuum_eV": [-5.86, -5.25]}}, "free_atom's_unpaired_electrons": {"r²SCAN+rVV10": 3.0, "PBEsol": 3.0, "rev-vdW-DF2": 3.0, "HSE06+D3(BJ)": 3.0}, "bulk_metal_cohesive_energy_eV": {"r²SCAN+rVV10": 5.79, "PBEsol": 6.68, "rev-vdW-DF2": 6.11}, "clean_slab_in_r²SCAN+rVV10": {"band_edges_from_the_vacuum_on_a_3x3_mesh_through_Gamma_eV": [-7.12, -5.16]}, "other_runs": "Those of the lone adatom, the clean slab and the other references are in this pair's record of two atoms, and each smaller cluster's in its own.", "notes_on_the_results": {"doubts": ["With 5 Rh, a flat structure that was about 1.7 eV lower on the rough settings didn't keep that form as it was relaxed further. So the flat one that is left lies high, and the energies that would rest on it are left out.", "With 6 Rh a learned potential gave a lower structure that came too near its periodic image, such as an endless chain, so a larger cell may hold a lower and longer shape.", "With 2, 3, 4, 5 and 6 Rh a reacted structure lies lower in r²SCAN+rVV10, so the intact ones that the energies use are only metastable."]}, "run_times": ["relaxations with a learned potential, and not DFT, 5 runs (54 atoms): 1 to 22 s each on one shared H100.", "search for a cluster's structures on the learned potential PET-MAD-S v1.6.0 (54 atoms): 378 s on 8 vCPUs (AMD EPYC).", "search for a cluster's structures on the learned potential PET-OMat-S v1.0.0 (54 atoms): 282 s on 8 vCPUs (Intel Xeon).", "r²SCAN+rVV10 points of a first look at a cluster, in the DFT code, 10 runs (54 atoms): 109 to 771 s each on 8 vCPUs (AMD EPYC, AMD EPYC 9755, Intel Xeon).", "r²SCAN+rVV10 points of a first look at a cluster (first steps chosen on PET-MAD-S v1.6.0, corrected to them), in the DFT code, 8 runs (54 atoms): 169 to 455 s each on 8 vCPUs (AMD EPYC, AMD EPYC 9755, Intel Xeon).", "r²SCAN+rVV10 points of a first look at a cluster (first steps chosen on PET-OMat-S v1.0.0, corrected to them), in the DFT code, 6 runs (54 atoms): 131 to 636 s each on 8 vCPUs (AMD EPYC, AMD EPYC 9755, Intel Xeon).", "r²SCAN+rVV10 points that relax a cluster (first steps chosen on PET-OMat-S v1.0.0, corrected to them), in the DFT code (54 atoms): 175 s on 8 vCPUs (AMD EPYC).", "r²SCAN+rVV10 points that relax a cluster (first steps chosen on PET-MAD-S v1.6.0, corrected to them), in the DFT code, 2 runs (54 atoms): 56 to 121 s each on 8 vCPUs (AMD EPYC).", "r²SCAN+rVV10 points that relax a cluster, in the DFT code (54 atoms): 210 s on 8 vCPUs (AMD EPYC).", "r²SCAN+rVV10 points that relax a cluster, with the search for lower states, in the DFT code (54 atoms): 507 s on 16 vCPUs (AMD EPYC).", "r²SCAN+rVV10 points that relax a cluster, with the search for lower states (first steps chosen on PET-MAD-S v1.6.0, corrected to them), in the DFT code, 2 runs (54 atoms): 668 to 1,127 s each on 16 vCPUs (AMD EPYC).", "PBEsol points that relax a cluster, with the search for lower states, in the DFT code (54 atoms): 924 s on 16 vCPUs (Intel Xeon).", "rev-vdW-DF2 points that relax a cluster, with the search for lower states, in the DFT code (54 atoms): 794 s on 16 vCPUs (Intel Xeon).", "HSE06+D3(BJ) single point of a cluster on its slab, with the search for lower states, in the DFT code, 2 runs (54 atoms): 96 to 108 s each on one H100.", "r²SCAN+rVV10 single points of a cluster lifted off its slab, with the search for lower states, in the DFT code, 2 runs (6 atoms): 468 to 540 s each on 8 vCPUs (AMD EPYC).", "PBEsol points that relax a cluster, with the search for lower states (first steps chosen on PET-MAD-S v1.6.0, corrected to them), in the DFT code (54 atoms): 695 s on 16 vCPUs (Intel Xeon).", "rev-vdW-DF2 points that relax a cluster, with the search for lower states (first steps chosen on PET-MAD-S v1.6.0, corrected to them), in the DFT code (54 atoms): 296 s on 16 vCPUs (AMD EPYC)."]}